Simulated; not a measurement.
{"property": "binding of a point defect to a dislocation", "host": "Ir", "host_structure": "fcc", "dislocation": "1/2⟨110⟩ edge dislocation", "burgers_vector": "1/2⟨110⟩, 2.71 Å long", "line": "⟨112⟩", "glide_plane": "{111}", "defect": "Fe in place of Ir", "series": ["Substitutes for Ir, and its vacancy, at the 1/2⟨110⟩ edge dislocation in Ir, by defect", "Fe in place of Ir at the dislocations of Ir, by dislocation", "Substitutional Fe at the 1/2⟨110⟩ edge dislocation in fcc elements, by host"], "definition": "The defect's energy in the perfect crystal less that at its best place found at the core, each over the same cell without it, so that a positive value means attraction. The defect is defined by the atoms added and removed, and may take any shape.", "cell": "A periodic cell of 744 atoms, 9.4 Å long along the line, has two straight dislocations of opposite sign. Each lies 24 Å from the nearest other, and the cell was strained to cancel its mean normal stresses across the line, which leaves shear stresses of up to 1.7 GPa. Like dislocations repeat every 42 Å on a glide plane, which makes a split or spread core narrower than a lone one. One dislocation takes the defect.", "method": "Plane-wave PAW DFT in our DFT code, at 0 K, with no vibrations or spin–orbit coupling. Every run has a cutoff of 330 eV (the middle of its fade, and below the program's default for many elements), with our DFT code's larger frozen core for Ir, and Gaussian smearing of 0.25 eV. PBEsol relaxed the structures, at its own lattice. The values in r²SCAN and RPBE are single points on those, scaled to each one's own volume. Each supercell's energy follows our DFT code's search for lower electronic states, magnetic ones included. The reference is a perfect supercell of 288 atoms with the same length along the line. Forces are under 0.02 eV/Å, with the atoms over 11 Å across the line from the defect held, on a 1×1×2 k-mesh that is shifted by a quarter step. Half-shifted meshes of 1×2×6 and 3×3×7 in the two cells, run from the same moments with no new search, change PBEsol's binding by -0.02 eV, which is added to each method's value. They also decide between places within 0.08 eV.", "search": "At the core the learned potential PET-OMat made 47 relaxations, from unlike sites and from random leaps. DFT relaxed 6 structures: the lowest of those and some sites picked for their strain or bonding. The perfect crystal was searched likewise, with 1 in DFT.", "known_errors": "This kind of calculation narrowly missed its check against measurements. r²SCAN gave 9 of 13 bindings within a factor of 1.5 (median error 18%), while H in Al, N in Fe, O in Ta and Ag in Al were 36 to 70% too weak. Differences between like cases had 13 of 16 signs right, but a median error of 53%, where 50% was allowed. That covers only the hosts Al, Fe, Ni, Cu, Ag, Ta and W. In a test with embedded-atom potentials, this cell bound a vacancy 16% more strongly in Al and 26% more strongly in Cu than a cell over twice as wide. In 5 DFT repeats, a line at least half as long again changed the binding by 0.015 eV (3%) on average. In 11 random cases, a search twice as wide and from another seed changed none by over 0.03 eV (3%). On nine bindings in Al, Cu, Mo and W, eight of them in smaller cells, r²SCAN in VASP differed by 0.012 eV (2%) on average, and by at most 0.035 eV (9%). On 27 in Al, Nb and Ta it differed by 0.029 eV (4%) on average, and most for Fe, whose moments differed too: by 0.12 eV (14%) in Ta, and by 0.23 eV in Nb, where our DFT code found no binding. In 58 tests of r²SCAN, PBEsol and RPBE on small cells, these settings gave forces within 0.5% of those at 600 eV with the default cores.", "binding_energy_eV": {"PBEsol": 0.43, "r²SCAN": 0.44, "RPBE": 0.38}, "agreement": "All find attraction. They span 0.06 eV, or 14% of their mean size.", "by_place": {"about": "PBEsol's binding at each unlike place that it relaxed, on the relaxations' mesh, plus the finer meshes' change of the best place's binding. So the other rows can be 0.1 eV off.", "columns": ["x from the core's middle (Å)", "y", "the clean site's volume (% over the crystal's)", "nearest atoms", "binding (eV)"], "rows": [[-0.2, -1.0, -1.9, "12 Ir at 2.51–2.90 Å", 0.43], [2.4, -1.0, -1.9, "11 Ir at 2.51–2.75 Å", 0.43], [-4.0, -1.0, -2.1, "11 Ir at 2.51–2.73 Å", 0.37], [3.7, -3.2, -3.4, "12 Ir at 2.56–2.71 Å", 0.28], [-3.1, 1.3, 8.3, "12 Ir at 2.57–3.03 Å", 0.13], [18.2, -0.3, 0.0, "12 Ir at 2.67–2.70 Å", 0.0, "between the dislocations"]]}, "structures_in_PBEsol": {"about": "Of the main states. Atoms are given in Å from the guest, with z along the line, and at the core y normal to {111}. The crystal's nearest neighbours are 2.71 Å apart. A Löwdin charge depends on its basis, and suits only a comparison of the two places.", "clean_core": {"atoms_unlike_the_crystal's_by_common_neighbour_analysis_in_4.69_ang_of_line": {"hcp": 8, "other": 9}}, "at_the_core": {"ang_from_the_core's_middle": 1.0, "side": "the extra half-plane's (compressed)", "clean_site's_Voronoi_volume_percent_over_the_crystal's": -1.9, "nearest_atoms": "12 Ir at 2.51–2.90 Å", "ang_off_its_site": 0.02, "host_atoms_that_moved_over_0.3_bonds": 0, "Lowdin_charge_e": 0.44, "moment_added_to_the_cell_muB": 2.4, "guest's_Hirshfeld_moment_muB": 2.3, "atoms": ["Fe 0.00 0.00 0.00", "Ir -2.51 -0.01 0.03", "Ir 2.51 -0.02 0.03", "Ir -0.01 2.21 1.27", "Ir -1.27 -0.01 -2.31", "Ir 1.27 -0.01 -2.32", "Ir 1.28 0.00 2.33", "Ir -1.28 -0.01 2.34", "Ir -1.29 -2.24 -0.69", "Ir 1.28 -2.25 -0.69", "Ir 0.00 -2.23 1.64", "Ir 1.45 2.25 -1.05", "Ir -1.47 2.26 -1.06", "Ir 0.00 -2.25 -3.04", "Ir 2.58 -2.24 1.66", "Ir -2.59 -2.22 1.66", "Ir 2.91 2.27 1.25", "Ir -2.94 2.28 1.24", "Ir -0.01 2.25 -3.38"]}, "in_the_perfect_crystal": {"nearest_atoms": "12 Ir at 2.68–2.69 Å", "ang_off_its_site": 0.0, "host_atoms_that_moved_over_0.3_bonds": 0, "Lowdin_charge_e": 0.45, "moment_added_to_the_cell_muB": 2.2, "guest's_Hirshfeld_moment_muB": 2.3, "atoms": ["Fe 0.00 0.00 0.00", "Ir 2.68 0.00 0.00", "Ir -2.68 0.00 0.00", "Ir 1.34 0.00 2.33", "Ir -1.34 0.00 -2.33", "Ir 1.34 -2.19 -0.78", "Ir 0.00 -2.19 1.55", "Ir -1.34 0.00 2.33", "Ir -1.34 2.19 0.78", "Ir 0.00 2.19 -1.55", "Ir 1.34 0.00 -2.33", "Ir -1.34 -2.19 -0.78", "Ir 1.34 2.19 0.78", "Ir 2.70 -2.21 1.56", "Ir -2.70 -2.21 1.56", "Ir 2.70 2.21 -1.56", "Ir -2.70 2.21 -1.56", "Ir 0.00 -2.21 -3.12", "Ir 0.00 2.21 3.12"]}}, "run_times": ["PBEsol relaxation of the host alone in the dipole's cell, with a search for lower electronic states, in our DFT code (744 atoms): 332 s on one H200.", "a search of a defect's sites and shapes, with the learned potential PET-OMat, 2 runs (288 to 744 atoms): 55 to 99 s each on 16 vCPUs (AMD EPYC).", "PBEsol relaxation of the defect in the dipole's cell, with a search for lower electronic states, in our DFT code, 6 runs (744 atoms): 275 to 310 s each on one H100.", "PBEsol single point of the host alone in the dipole's cell, on a finer mesh, in our DFT code (744 atoms): 140 s on one H100.", "PBEsol single point of the defect in the dipole's cell, on a finer mesh, in our DFT code, 3 runs (744 atoms): 257 to 269 s each on one H100.", "r²SCAN single point of the defect in the dipole's cell, with a search for lower electronic states, in our DFT code (744 atoms): 262 s on one H100.", "r²SCAN single point of the host alone in the dipole's cell, with a search for lower electronic states, in our DFT code (744 atoms): 437 s on one H100.", "RPBE single point of the defect in the dipole's cell, with a search for lower electronic states, in our DFT code (744 atoms): 180 s on one H100.", "RPBE single point of the host alone in the dipole's cell, with a search for lower electronic states, in our DFT code (744 atoms): 259 s on one H100.", "PBEsol relaxation of the host alone in the perfect supercell, with a search for lower electronic states, in our DFT code (288 atoms): 1,248 s on 16 vCPUs (AMD EPYC).", "PBEsol relaxation of the defect in the perfect supercell, with a search for lower electronic states, in our DFT code (288 atoms): 2,663 s on 16 vCPUs (Intel Xeon).", "PBEsol single point of the host alone in the perfect supercell, on a finer mesh, in our DFT code (288 atoms): 49 s on one H200.", "PBEsol single point of the defect in the perfect supercell, on a finer mesh, in our DFT code (288 atoms): 90 s on one H100.", "r²SCAN single point of the defect in the perfect supercell, with a search for lower electronic states, in our DFT code (288 atoms): 32 s on one H100.", "r²SCAN single point of the host alone in the perfect supercell, with a search for lower electronic states, in our DFT code (288 atoms): 2,017 s on 16 vCPUs (AMD EPYC).", "RPBE single point of the defect in the perfect supercell, with a search for lower electronic states, in our DFT code (288 atoms): 26 s on one H100.", "RPBE single point of the host alone in the perfect supercell, with a search for lower electronic states, in our DFT code (288 atoms): 1,355 s on 16 vCPUs (AMD EPYC)."]}